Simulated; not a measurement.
{"series": "Single impacts of Ne on bare monoclinic HfO₂(-111), along the normal, aimed at point 1 of an evenly scattered sequence", "what_changes": "the impact's energy", "about": "These values are gathered from the members' own records, and the series may have further members that aren't given here. A pair of members is compared in the methods that have both. The methods disagree on it if two put it in opposite orders, each by more than any stated margin, and it's otherwise too close to tell if one is within that margin. Signs are counted likewise. A percentage is null where the mean size is within the margin. Agreement between methods doesn't show that they're right.", "quantities": [{"quantity": "the projectile's greatest depth beneath the host's highest atom, in Å", "methods_and_checks": ["Each value is from one trajectory of a neutral atom into a slab at rest, by Born–Oppenheimer dynamics in VASP in the functional that is named. It hasn't been checked against measurements."], "members": [{"member": "25 eV", "r²SCAN": 2.14}, {"member": "50 eV", "r²SCAN": 3.45}]}, {"quantity": "the greatest kinetic energy of any of the slab's atoms, in eV", "methods_and_checks": ["Each value is from one trajectory of a neutral atom into a slab at rest, by Born–Oppenheimer dynamics in VASP in the functional that is named. It hasn't been checked against measurements."], "members": [{"member": "25 eV", "r²SCAN": 9.84}, {"member": "50 eV", "r²SCAN": 18.07}]}, {"quantity": "the potential energy at the step with the greatest force on the projectile, in eV", "methods_and_checks": ["Single points in VASP on structures from one r²SCAN trajectory for each member, counted from the slab at rest and the projectile far away. All the methods share those structures, and what an impact leaves is partly chance, so their agreement doesn't make a jump between members a trend. No such energy has been checked against a measurement."], "members": [{"member": "25 eV", "r²SCAN": 10.71, "r²SCAN+rVV10": 10.58, "PBEsol": 10.28, "RPBE": 11.39}, {"member": "50 eV", "r²SCAN": 17.7, "r²SCAN+rVV10": 17.56, "PBEsol": 16.92, "RPBE": 18.23}], "agreement": {"margin": 0.2, "all methods": {"on_each_member's_sign": {"agree": 2, "disagree": 0}, "on_each_pair's_order": {"agree": 1, "disagree": 0}}, "r²SCAN+rVV10 against r²SCAN": {"on_each_member's_sign": {"agree": 2, "disagree": 0}, "on_each_pair's_order": {"agree": 1, "disagree": 0}, "mean_difference": -0.135, "mean_absolute_difference_as_percent_of_the_mean_size": 1.0, "mean_absolute_difference_in_changes_between_members_as_percent_of_their_mean_size": 0.1}, "PBEsol against r²SCAN": {"on_each_member's_sign": {"agree": 2, "disagree": 0}, "on_each_pair's_order": {"agree": 1, "disagree": 0}, "mean_difference": -0.605, "mean_absolute_difference_as_percent_of_the_mean_size": 4.3, "mean_absolute_difference_in_changes_between_members_as_percent_of_their_mean_size": 5.0}, "RPBE against r²SCAN": {"on_each_member's_sign": {"agree": 2, "disagree": 0}, "on_each_pair's_order": {"agree": 1, "disagree": 0}, "mean_difference": 0.605, "mean_absolute_difference_as_percent_of_the_mean_size": 4.3, "mean_absolute_difference_in_changes_between_members_as_percent_of_their_mean_size": 2.1}}}, {"quantity": "the lasting energy of the relaxed slab and of all that left it, in eV", "methods_and_checks": ["Single points in VASP on structures from one r²SCAN trajectory for each member, counted from the slab at rest and the projectile far away. All the methods share those structures, and what an impact leaves is partly chance, so their agreement doesn't make a jump between members a trend. No such energy has been checked against a measurement. The periodic cells are small, which can change what leaves and the damage. Such cells were tested against much larger ones with Ar, on a learned potential. Where either cell lost an atom off its top, both lost as many in about 70%. The counts of broken bonds differed by 28% of their mean. Bonds are judged by distance."], "members": [{"member": "25 eV", "r²SCAN": 2.4, "r²SCAN+rVV10": 2.28, "PBEsol": 2.34, "RPBE": 2.88}, {"member": "50 eV", "r²SCAN": 3.77, "r²SCAN+rVV10": 3.67, "PBEsol": 3.69, "RPBE": 4.03}], "agreement": {"margin": 0.3, "all methods": {"on_each_member's_sign": {"agree": 2, "disagree": 0}, "on_each_pair's_order": {"agree": 1, "disagree": 0}}, "r²SCAN+rVV10 against r²SCAN": {"on_each_member's_sign": {"agree": 2, "disagree": 0}, "on_each_pair's_order": {"agree": 1, "disagree": 0}, "mean_difference": -0.11, "mean_absolute_difference_as_percent_of_the_mean_size": 3.6, "mean_absolute_difference_in_changes_between_members_as_percent_of_their_mean_size": 1.5}, "PBEsol against r²SCAN": {"on_each_member's_sign": {"agree": 2, "disagree": 0}, "on_each_pair's_order": {"agree": 1, "disagree": 0}, "mean_difference": -0.07, "mean_absolute_difference_as_percent_of_the_mean_size": 2.3, "mean_absolute_difference_in_changes_between_members_as_percent_of_their_mean_size": 1.5}, "RPBE against r²SCAN": {"on_each_member's_sign": {"agree": 2, "disagree": 0}, "on_each_pair's_order": {"agree": 1, "disagree": 0}, "mean_difference": 0.37, "mean_absolute_difference_as_percent_of_the_mean_size": 12.0, "mean_absolute_difference_in_changes_between_members_as_percent_of_their_mean_size": 16.1}}}]}